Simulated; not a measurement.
{"formula": "Ba2CmTaO6", "space_group": "R-3", "property": "magnetic ground state among collinear orders", "method": {"name": "r²SCAN", "program": "dft", "known_error": "On compounds of Ce, Yb and the actinides in our tests, it told rightly whether a magnet has a net moment or is an antiferromagnet in 29 of 41, and gave moments to 30 of 43 that have no magnetic order."}, "notes": ["The moments are spins alone, and a site's is that within a sphere whose radius is about 0.4 of its atom's shortest bond.", "The values with spin–orbit coupling rest on a further run, with no atom moved and the spins started along c. All the others leave it out.", "Nearly all the compounds of Cm from which the hull is built are copies of like elements' compounds, so a missing competing phase is likelier than usual.", "In a wide-gap oxide of Ti, V, Nb, Ta, Mo or W, the gap in r²SCAN is typically 0 to 15% below the measured edge of absorption, by our tests.", "With spin–orbit coupling a gap in r²SCAN is usually too narrow, so it needn't be nearer the real one than the gap without."], "caution": "Some of these results are doubtful; see the notes after them.", "values": {"magnetic_order": "antiferromagnetic", "kind_of_order_is_decided_in_this_method": false, "net_moment_μB_per_formula_unit": 0.0, "site_moments_μB": {"Cm": [6.34, -6.34]}, "with_spin_orbit": {"sizes_of_spin_moments_μB": {"Cm": 6.15}}, "without_it_on_the_same_k_points": {"sizes_of_spin_moments_μB": {"Cm": 6.34}}, "list_of_orders": [{"order": "the ground state's order (spins opposed in 1/3 of the Cm–Cm pairs at 6.04 Å and 2/3 at 6.07 Å)", "energy_meV_per_magnetic_atom": -0.4}, {"order": "spins opposed in all of the Cm–Cm pairs at 6.04 Å and none at 6.07 Å", "energy_meV_per_magnetic_atom": -0.3}, {"order": "spins opposed in 2/3 of the Cm–Cm pairs at 6.04 Å and 2/3 at 6.07 Å", "energy_meV_per_magnetic_atom": -0.2}, {"order": "parallel spins", "energy_meV_per_magnetic_atom": 0}]}, "structure": {"cell": {"a": 6.074, "c": 14.74}, "sites": [["Ba", "6c", 0, 0, 0.2509], ["Cm", "3a", 0, 0, 0], ["Ta", "3b", 0, 0, 0.5], ["O", "18f", 0.0272, 0.4655, 0.2446]], "relaxed_in": "r²SCAN", "starting_structure": "a guess, made by putting other elements into another crystal's structure, with its cell estimated from like compounds, by learned potentials and a fit to DFT's volumes"}, "ground_state": {"method": "r²SCAN", "program": "dft", "energy_above_hull_meV_per_atom": 0}, "notes_on_the_results": {"notes": ["By their coarse meshes of k-points, the list's energies can be several meV off.", "The lowest orders that were compared lie within 1 meV per magnetic atom of each other, so in this method the crystal would order only below about 10 K, if at all, unless other pairs of spins couple more strongly.", "The magnetic order is undecided, since the lowest states are too close to rank with confidence. One of them has a net moment of 7.0 μB per formula unit, and the values are for another. Spins are opposed in 1/3 of the Cm–Cm pairs at 6.04 Å and in 2/3 at 6.07 Å. The spins form alternating (101) layers, 5.0 Å apart. With its spins parallel, the net moment is 7.00 μB per formula unit, which counts the spin outside the spheres too.", "This is the lowest state found from four collinear starts. The list's distances and energies, per Cm, are from rougher runs with fewer k-points, on the structure relaxed from parallel spins. With the full k-points, and relaxed only where that promised a gain, this state lies 0.3 meV per Cm below parallel spins. Relaxing this order promised next to no gain, so its structure is the one to which the parallel start relaxed. The gap depends on the order: in r²SCAN and on the same k-points, another state, with a net moment of 7.0 μB per formula unit, has a gap that is 0.32 eV narrower. In the rougher runs, an opposed order at −0.3 meV per Cm has a gap in r²SCAN that is 0.38 eV wider than parallel spins'."]}}